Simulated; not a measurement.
{"series": "Ordered monolayers: R–COOH → RCOO* + H*; bare AlN(10-10); 4.32 molecules per nm²", "what_changes": "the tail", "about": "These values are gathered from the members' own records, and the series may have further members that aren't given here. A pair of members is compared in the methods that have both. The methods disagree on it if two put it in opposite orders, each by more than any stated margin, and it's otherwise too close to tell if one is within that margin. Signs are counted likewise. A percentage is null where the mean size is within the margin. Agreement between methods doesn't show that they're right.", "quantities": [{"quantity": "the energy of the equation, per molecule, in eV", "methods_and_checks": ["Plane-wave PAW DFT in VASP 6.6.1, at 0 K with no vibrations. rev-vdW-DF2 relaxed the structures, and r²SCAN+rVV10, optB88-vdW and BEEF-vdW are single points on those. These calculations missed our marks against measured monolayers, as their changes of work function are off by 69 to 87%, mostly too negative, and their energies are unchecked. A second, harder search of 55 random layers found a packing over 0.1 eV lower for 3 of them, by up to 0.3 eV (16%). It moved their changes of work function, which depend strongly on the packing, by about 0.14 eV (12%) on average, and by up to 1.6 eV."], "members": [{"member": "R = ethyl", "rev-vdW-DF2": -4.12, "r²SCAN+rVV10": -4.37, "optB88-vdW": -4.33, "BEEF-vdW": -3.95}, {"member": "R = butyl", "rev-vdW-DF2": -4.23, "r²SCAN+rVV10": -4.48, "optB88-vdW": -4.48, "BEEF-vdW": -4.07}, {"member": "R = pentafluorophenyl", "rev-vdW-DF2": -4.39, "r²SCAN+rVV10": -4.77, "optB88-vdW": -4.76, "BEEF-vdW": -4.16}, {"member": "R = phenyl", "rev-vdW-DF2": -4.3, "r²SCAN+rVV10": -4.58, "optB88-vdW": -4.58, "BEEF-vdW": -4.1}, {"member": "R = benzyl", "rev-vdW-DF2": -4.36, "r²SCAN+rVV10": -4.64, "optB88-vdW": -4.65, "BEEF-vdW": -4.1}, {"member": "R = octyl", "rev-vdW-DF2": -4.54, "r²SCAN+rVV10": -4.76, "optB88-vdW": -4.94, "BEEF-vdW": -4.35}, {"member": "R = 11-aminoundecyl", "rev-vdW-DF2": -4.85, "r²SCAN+rVV10": -5.11, "optB88-vdW": -5.4, "BEEF-vdW": -4.52}, {"member": "R = 11-hydroxyundecyl", "rev-vdW-DF2": -4.99, "r²SCAN+rVV10": -5.24, "optB88-vdW": -5.51, "BEEF-vdW": -4.55}, {"member": "R = undec-10-enyl", "rev-vdW-DF2": -4.73, "r²SCAN+rVV10": -4.97, "optB88-vdW": -5.21, "BEEF-vdW": -4.56}, {"member": "R = undecyl", "rev-vdW-DF2": -4.77, "r²SCAN+rVV10": -4.98, "optB88-vdW": -5.27, "BEEF-vdW": -4.6}, {"member": "R = 12,12,12-trifluorododecyl", "rev-vdW-DF2": -4.87, "r²SCAN+rVV10": -5.15, "optB88-vdW": -5.46, "BEEF-vdW": -4.57}, {"member": "R = biphenyl-4-yl", "rev-vdW-DF2": -4.7, "r²SCAN+rVV10": -4.98, "optB88-vdW": -5.12, "BEEF-vdW": -4.35}, {"member": "R = dodecyl", "rev-vdW-DF2": -4.87, "r²SCAN+rVV10": -5.09, "optB88-vdW": -5.41, "BEEF-vdW": -4.63}, {"member": "R = octadecyl", "rev-vdW-DF2": -5.39, "r²SCAN+rVV10": -5.61, "optB88-vdW": -6.14, "BEEF-vdW": -5.08}], "agreement": {"margin": 0.1, "all methods": {"on_each_member's_sign": {"agree": 14, "disagree": 0}, "on_each_pair's_order": {"agree": 66, "disagree": 0, "too_close_to_tell": 25}}, "r²SCAN+rVV10 against rev-vdW-DF2": {"on_each_member's_sign": {"agree": 14, "disagree": 0}, "on_each_pair's_order": {"agree": 76, "disagree": 0, "too_close_to_tell": 15}, "mean_difference": -0.259, "mean_absolute_difference_as_percent_of_the_mean_size": 5.6, "mean_absolute_difference_in_changes_between_members_as_percent_of_their_mean_size": 11.1}, "optB88-vdW against rev-vdW-DF2": {"on_each_member's_sign": {"agree": 14, "disagree": 0}, "on_each_pair's_order": {"agree": 76, "disagree": 0, "too_close_to_tell": 15}, "mean_difference": -0.439, "mean_absolute_difference_as_percent_of_the_mean_size": 9.4, "mean_absolute_difference_in_changes_between_members_as_percent_of_their_mean_size": 43.9}, "BEEF-vdW against rev-vdW-DF2": {"on_each_member's_sign": {"agree": 14, "disagree": 0}, "on_each_pair's_order": {"agree": 67, "disagree": 0, "too_close_to_tell": 24}, "mean_difference": 0.251, "mean_absolute_difference_as_percent_of_the_mean_size": 5.4, "mean_absolute_difference_in_changes_between_members_as_percent_of_their_mean_size": 24.0}}}, {"quantity": "the change of work function, in eV", "methods_and_checks": ["Plane-wave PAW DFT in VASP 6.6.1, at 0 K with no vibrations. rev-vdW-DF2 relaxed the structures, and r²SCAN+rVV10, optB88-vdW and BEEF-vdW are single points on those. These calculations missed our marks against measured monolayers, as their changes of work function are off by 69 to 87%, mostly too negative, and their energies are unchecked. A second, harder search of 55 random layers found a packing over 0.1 eV lower for 3 of them, by up to 0.3 eV (16%). It moved their changes of work function, which depend strongly on the packing, by about 0.14 eV (12%) on average, and by up to 1.6 eV."], "members": [{"member": "R = ethyl", "rev-vdW-DF2": -0.9, "r²SCAN+rVV10": -0.88, "optB88-vdW": -0.89, "BEEF-vdW": -0.76}, {"member": "R = butyl", "rev-vdW-DF2": -0.82, "r²SCAN+rVV10": -0.8, "optB88-vdW": -0.81, "BEEF-vdW": -0.68}, {"member": "R = pentafluorophenyl", "rev-vdW-DF2": 0.37, "r²SCAN+rVV10": 0.37, "optB88-vdW": 0.39, "BEEF-vdW": 0.53}, {"member": "R = phenyl", "rev-vdW-DF2": -1.3, "r²SCAN+rVV10": -1.28, "optB88-vdW": -1.3, "BEEF-vdW": -1.18}, {"member": "R = benzyl", "rev-vdW-DF2": -0.78, "r²SCAN+rVV10": -0.75, "optB88-vdW": -0.78, "BEEF-vdW": -0.65}, {"member": "R = octyl", "rev-vdW-DF2": -0.54, "r²SCAN+rVV10": -0.51, "optB88-vdW": -0.53, "BEEF-vdW": -0.4}, {"member": "R = 11-aminoundecyl", "rev-vdW-DF2": -0.95, "r²SCAN+rVV10": -0.94, "optB88-vdW": -0.94, "BEEF-vdW": -0.8}, {"member": "R = 11-hydroxyundecyl", "rev-vdW-DF2": -0.47, "r²SCAN+rVV10": -0.46, "optB88-vdW": -0.46, "BEEF-vdW": -0.34}, {"member": "R = undec-10-enyl", "rev-vdW-DF2": -0.72, "r²SCAN+rVV10": -0.69, "optB88-vdW": -0.72, "BEEF-vdW": -0.59}, {"member": "R = undecyl", "rev-vdW-DF2": -0.58, "r²SCAN+rVV10": -0.55, "optB88-vdW": -0.57, "BEEF-vdW": -0.44}, {"member": "R = 12,12,12-trifluorododecyl", "rev-vdW-DF2": 0.35, "r²SCAN+rVV10": 0.38, "optB88-vdW": 0.36, "BEEF-vdW": 0.49}, {"member": "R = biphenyl-4-yl", "rev-vdW-DF2": -1.41, "r²SCAN+rVV10": -1.39, "optB88-vdW": -1.41, "BEEF-vdW": -1.28}, {"member": "R = dodecyl", "rev-vdW-DF2": -0.52, "r²SCAN+rVV10": -0.49, "optB88-vdW": -0.51, "BEEF-vdW": -0.39}, {"member": "R = octadecyl", "rev-vdW-DF2": -0.65, "r²SCAN+rVV10": -0.62, "optB88-vdW": -0.64, "BEEF-vdW": -0.51}], "agreement": {"margin": 0.3, "all methods": {"on_each_member's_sign": {"agree": 14, "disagree": 0}, "on_each_pair's_order": {"agree": 53, "disagree": 0, "too_close_to_tell": 38}}, "r²SCAN+rVV10 against rev-vdW-DF2": {"on_each_member's_sign": {"agree": 14, "disagree": 0}, "on_each_pair's_order": {"agree": 53, "disagree": 0, "too_close_to_tell": 38}, "mean_difference": 0.0221, "mean_absolute_difference_as_percent_of_the_mean_size": 3.0, "mean_absolute_difference_in_changes_between_members_as_percent_of_their_mean_size": 1.9}, "optB88-vdW against rev-vdW-DF2": {"on_each_member's_sign": {"agree": 14, "disagree": 0}, "on_each_pair's_order": {"agree": 54, "disagree": 0, "too_close_to_tell": 37}, "mean_difference": 0.00786, "mean_absolute_difference_as_percent_of_the_mean_size": 1.1, "mean_absolute_difference_in_changes_between_members_as_percent_of_their_mean_size": 1.1}, "BEEF-vdW against rev-vdW-DF2": {"on_each_member's_sign": {"agree": 14, "disagree": 0}, "on_each_pair's_order": {"agree": 54, "disagree": 0, "too_close_to_tell": 37}, "mean_difference": 0.137, "mean_absolute_difference_as_percent_of_the_mean_size": 18.5, "mean_absolute_difference_in_changes_between_members_as_percent_of_their_mean_size": 1.9}}}]}